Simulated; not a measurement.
{"subject": "Diffusion of O along the coincidence interface of Ru(0001) with N-terminated TiN(111)", "series": ["Solutes and the host's own atoms diffusing along the coincidence interface of Ru(0001) with N-terminated TiN(111), in which the moving element changes", "Diffusion of O along interfaces of Ru (hcp), in which the liner or cap changes"], "method": "Plane-wave PAW r²SCAN, at a cutoff of 540 eV, with no spin–orbit coupling, zero-point energy, tunnelling or entropy. The periodic cell has 187 sites and one defect, 10.8 Å from its images. Its size is fixed, as are the atoms at its second interface, 12.3 Å away through the Ru and 8.9 Å on the other side. The perfect crystal's cell has 96 sites, and meshes that are about as dense. A learned potential proposed the defect's forms and the hops between them, some of several atoms at once, from 4.5 Å into the Ru, where heights are negative, to 1.0 Å beyond the interface. The guest wasn't tried on the sites of the TiN or inside that, where it may lie lower. An optimiser of ours then relaxed on r²SCAN's forces the forms that might be lowest, and the forms and saddles of the lowest routes, aiming at 0.03 eV/Å, on 4 k-points and with a Gaussian smearing of 0.25 eV. Those runs had no spin. Hops in which atoms pass from site to site in a ring round the cell were left out. Each relaxed hop was traced from end to end, in steps that move no atom by more than about 1 Å, so a short one may have no points but its ends and its top. No frequencies were calculated. Each energy is a single point on 27 k-points, with a search for lower electronic states, extrapolated from a smearing of 0.15 eV. There the program solves a few k-points and interpolates to the rest, and the search's trials take a coarser mesh. The other methods are such single points on r²SCAN's deciding structures, on 27 k-points, scaled to their own volume of Ru: PBEsol (510 eV, lengths × 0.9954) and RPBE (510 eV, lengths × 1.0116). Lengths, charges and moments are r²SCAN's. A route is a chain of hops that carries O on without end, at least partly along the named direction, and its migration barrier is its highest point over that defect's lowest form. Each activation energy counts from the lowest state in its own cell, so where the interface binds the mover it can have a higher one than the crystal and still carry more. An activation energy adds the cost of forming that defect from the lowest state of O in the same cell, with the host's atoms taken from or given to the perfect crystal. O was made to travel only as an interstitial.", "known_errors": "In random cases without a gap, a second search, twice as hard and on another potential, changed the easiest direction's value by 0.03 eV on average (2% of the mean value), and by over 0.1 eV in 4 of 32, and the other direction's by 0.02 eV on average (1% of the mean value), and by over 0.1 eV in 3 of 32. In tests, mostly of metals' grain boundaries, a new search in a cell of about twice the area changed the easiest direction's value by 0.15 eV on average (8% of the mean value), and by over 0.1 eV in 7 of 12, and the other direction's by 0.13 eV on average (6% of the mean value), and by over 0.1 eV in 3 of 11. One ordered boundary or interface at 0 K isn't a real one, which is more disordered and has many routes.", "lab_check": "This sort missed its lab check, of activation energies along wires' interfaces. Differences between liners or caps were off by 0.39 eV, or 128% of their measured size. Real liners and caps are often amorphous, and ours are crystals.", "clean_interface": {"method": "r²SCAN", "surface_cells_of_wire_and_partner": [16, 13], "angle_between_their_shortest_lattice_vectors_deg": 13.9, "wire_strain_percent": 0, "partner_principal_strains_percent": [0.3, 0.3], "wire_thickness_A": 12.3, "partner_thickness_A": 8.9, "wire_atoms_in_a_full_layer": 16, "wire_atoms_added_at_the_interface": 0, "wires_outer_layers": [{"atoms": 16, "spacing_from_the_partners_first_layer_A": 1.81}], "pairs_across_the_interface": {"Ru-N": {"shortest_A": 2.0, "within_2.6_A": {"pairs_per_nm2": 23.7, "mean_A": 2.21}}, "Ru-Ti": {"shortest_A": 2.84, "within_3.67_A": {"pairs_per_nm2": 36.5, "mean_A": 3.27}}}, "work_of_separation_J_m2": 2.63, "work_of_parting_one_layer_within_the_wire_J_m2": 5.77, "found_by": "learned potentials' searches over translations and the number of the wire's atoms, with the lowest forms relaxed in r²SCAN. The orientation and termination were chosen, and the interface was kept sharp."}, "doubts": ["Some of these results are doubtful; see the notes after them."], "in_the_perfect_crystal": [{"defect": "O on a site", "searched": {"PET-MAD": {"starts": 5, "forms": 1}, "r²SCAN": {"forms": 1}}, "forms": [{"form": "A", "O": {"neighbours_A": {"Ru": [1.97, 1.97, 1.97]}, "next_atom_beyond_those_A": 2.92, "Voronoi_volume_A3": 13.0, "from_the_nearest_Ru_site_A": 1.0, "Bader_charge_e": -0.89}, "over_the_lowest_form_eV": {"r²SCAN": 0.0}}], "lowest_form_over_the_lowest_state_of_O_here_eV": {"r²SCAN": 0.29, "PBEsol": 0.32, "RPBE": 0.17}}, {"defect": "O as an interstitial", "searched": {"PET-MAD": {"starts": 23, "forms": 2, "paths": 17}, "r²SCAN": {"forms": 2, "paths": 1, "further_tops_looked_at": 1}}, "forms": [{"form": "A", "O": {"neighbours_A": {"Ru": [1.87, 1.9, 1.91, 1.91]}, "next_atom_beyond_those_A": 2.8, "Voronoi_volume_A3": 9.8, "Bader_charge_e": -0.98}, "over_the_lowest_form_eV": {"r²SCAN": 0.0}}, {"form": "B", "O": {"neighbours_A": {"Ru": [1.97, 1.97, 1.97, 2.15, 2.15, 2.15]}, "next_atom_beyond_those_A": 3.27, "Voronoi_volume_A3": 8.8, "Bader_charge_e": -1.05}, "over_the_lowest_form_eV": {"r²SCAN": 0.46}}], "lowest_form_over_the_lowest_state_of_O_here_eV": {"r²SCAN": 0.0, "PBEsol": 0.0, "RPBE": 0.0}, "main_hops": [{"hop": 1, "between_forms": ["B", "B"], "atoms_that_move_A": [["O", 2.13]], "O_at_the_top": {"neighbours_A": {"Ru": [1.84, 1.84, 1.84]}, "next_atom_beyond_those_A": 2.68, "Voronoi_volume_A3": 9.6, "Bader_charge_e": -0.95}, "top_over_its_two_ends_eV": {"r²SCAN": [0.67, 0.67]}, "top_over_the_lowest_form_eV": {"r²SCAN": 1.13}}], "lowest_route_in_any_direction": {"hops_in_a_repeat": 2, "repeat_A": 4.26, "highest_hop": 1, "migration_barrier_eV": {"r²SCAN": 1.13, "PBEsol": 1.04, "RPBE": 0.99}}}], "at_the_interface": [{"defect": "O on a site", "searched": {"PET-MAD": {"starts": 28, "forms": 14}, "r²SCAN": {"forms": 1}}, "forms": [{"form": "A", "O": {"height_A": -1.78, "neighbours_A": {"Ru": [1.98, 1.98, 1.98]}, "next_atom_beyond_those_A": 2.89, "Voronoi_volume_A3": 12.6, "from_the_nearest_Ru_site_A": 0.97, "Bader_charge_e": -0.88}, "over_the_lowest_form_eV": {"r²SCAN": 0.0}}], "lowest_form_over_the_lowest_state_of_O_here_eV": {"r²SCAN": 0.0, "PBEsol": 0.0, "RPBE": 0.0}}, {"defect": "O as an interstitial", "searched": {"PET-MAD": {"starts": 168, "forms": 76, "paths": 665}, "r²SCAN": {"forms": 16, "paths": 13, "further_tops_looked_at": 9}}, "forms": [{"form": "A", "O": {"height_A": 1.05, "neighbours_A": {"Ti": [1.91, 1.92, 2.11], "Ru": [2.02], "N": [2.27, 2.28, 2.34, 2.35]}, "next_atom_beyond_those_A": 3.01, "Voronoi_volume_A3": 8.9, "Bader_charge_e": -1.14}, "atoms_between_sites": ["N", "O"], "host_atoms_well_off_their_sites": 1, "over_the_lowest_form_eV": {"r²SCAN": 0.0}}, {"form": "B", "O": {"height_A": -1.93, "neighbours_A": {"Ru": [1.95, 1.95, 2.0, 2.04]}, "next_atom_beyond_those_A": 2.92, "Voronoi_volume_A3": 10.7, "Bader_charge_e": -0.97}, "atoms_between_sites": ["O", "Ru"], "host_atoms_well_off_their_sites": 1, "over_the_lowest_form_eV": {"r²SCAN": 0.03}}, {"form": "C", "O": {"height_A": -1.28, "neighbours_A": {"Ru": [1.92, 1.94, 1.95, 1.95]}, "next_atom_beyond_those_A": 2.57, "Voronoi_volume_A3": 10.3, "Bader_charge_e": -0.98}, "over_the_lowest_form_eV": {"r²SCAN": 0.62}}, {"form": "D", "O": {"height_A": -1.19, "neighbours_A": {"Ru": [1.9, 1.94, 1.95, 1.98]}, "next_atom_beyond_those_A": 2.59, "Voronoi_volume_A3": 10.0, "Bader_charge_e": -0.98}, "over_the_lowest_form_eV": {"r²SCAN": 0.63}}, {"form": "E", "O": {"height_A": -1.47, "neighbours_A": {"Ru": [1.97, 2.07, 2.08, 2.09, 2.13]}, "next_atom_beyond_those_A": 2.6, "Voronoi_volume_A3": 9.8, "Bader_charge_e": -1.03}, "atoms_between_sites": ["O", "Ru"], "host_atoms_well_off_their_sites": 1, "over_the_lowest_form_eV": {"r²SCAN": 0.92}}, {"form": "F", "O": {"height_A": -2.23, "neighbours_A": {"Ru": [1.89, 1.9, 1.92, 1.92]}, "next_atom_beyond_those_A": 2.91, "Voronoi_volume_A3": 9.9, "Bader_charge_e": -0.97}, "over_the_lowest_form_eV": {"r²SCAN": 1.04}}, {"form": "G", "O": {"height_A": -1.52, "neighbours_A": {"Ru": [1.89, 2.04, 2.04, 2.09, 2.1]}, "next_atom_beyond_those_A": 2.53, "Voronoi_volume_A3": 9.1, "Bader_charge_e": -1.01}, "over_the_lowest_form_eV": {"r²SCAN": 1.45}}, {"form": "H", "O": {"height_A": -1.41, "neighbours_A": {"Ru": [1.93, 2.01, 2.06, 2.08, 2.18]}, "next_atom_beyond_those_A": 2.53, "Voronoi_volume_A3": 9.5, "Bader_charge_e": -1.01}, "atoms_between_sites": ["O", "Ru"], "host_atoms_well_off_their_sites": 1, "over_the_lowest_form_eV": {"r²SCAN": 1.56}}], "lowest_form_over_the_lowest_state_of_O_here_eV": {"r²SCAN": 0.86, "PBEsol": 0.6, "RPBE": 0.8}, "main_hops": [{"hop": 1, "between_forms": ["C", "E"], "atoms_that_move_A": [["O", 1.96], ["Ru", 0.89]], "O_at_the_top": {"height_A": -1.25, "neighbours_A": {"Ru": [1.88, 1.93, 1.97]}, "next_atom_beyond_those_A": 2.4, "Voronoi_volume_A3": 10.0, "Bader_charge_e": -0.98}, "top_over_its_two_ends_eV": {"r²SCAN": [1.2, 0.9]}, "top_over_the_lowest_form_eV": {"r²SCAN": 1.83}}, {"hop": 2, "between_forms": ["G", "C"], "atoms_that_move_A": [["O", 1.46]], "O_at_the_top": {"height_A": -1.44, "neighbours_A": {"Ru": [1.89, 1.92, 1.94]}, "next_atom_beyond_those_A": 2.4, "Voronoi_volume_A3": 9.6, "Bader_charge_e": -0.99}, "top_over_its_two_ends_eV": {"r²SCAN": [0.44, 1.27]}, "top_over_the_lowest_form_eV": {"r²SCAN": 1.89}}, {"hop": 3, "between_forms": ["D", "G"], "atoms_that_move_A": [["O", 1.32]], "O_at_the_top": {"height_A": -1.42, "neighbours_A": {"Ru": [1.88, 1.95, 1.97]}, "next_atom_beyond_those_A": 2.37, "Voronoi_volume_A3": 9.8, "Bader_charge_e": -0.99}, "top_over_its_two_ends_eV": {"r²SCAN": [1.34, 0.51]}, "top_over_the_lowest_form_eV": {"r²SCAN": 1.97}}, {"hop": 4, "between_forms": ["F", "H"], "atoms_that_move_A": [["O", 1.36]], "O_at_the_top": {"height_A": -1.72, "neighbours_A": {"Ru": [1.93, 1.95, 1.99]}, "next_atom_beyond_those_A": 2.42, "Voronoi_volume_A3": 10.4, "Bader_charge_e": -1.0}, "top_over_its_two_ends_eV": {"r²SCAN": [0.94, 0.43]}, "top_over_the_lowest_form_eV": {"r²SCAN": 1.98}}], "lowest_route_along_[2-1-10]": {"hops_in_a_repeat": 13, "repeat_A": {"[2-1-10]": 10.82, "[01-10]": 0.0}, "highest_hop": 4, "migration_barrier_eV": {"r²SCAN": 1.98, "PBEsol": 2.18, "RPBE": 2.02}}, "lowest_route_along_[01-10]": {"hops_in_a_repeat": 13, "repeat_A": {"[2-1-10]": 5.41, "[01-10]": 9.37}, "highest_hop": 4, "migration_barrier_eV": {"r²SCAN": 1.98, "PBEsol": 2.18, "RPBE": 2.02}}}], "result": {"in the perfect crystal": {"carried_in_r²SCAN_by": "O as an interstitial", "activation_energy_eV": {"r²SCAN": 1.13, "PBEsol": 1.04, "RPBE": 0.99}}, "along [2-1-10]": {"carried_in_r²SCAN_by": "O as an interstitial", "activation_energy_eV": {"r²SCAN": 2.85, "PBEsol": 2.77, "RPBE": 2.83}}, "along [01-10]": {"carried_in_r²SCAN_by": "O as an interstitial", "activation_energy_eV": {"r²SCAN": 2.85, "PBEsol": 2.77, "RPBE": 2.83}}, "segregation_energy_eV_negative_if_bound": {"r²SCAN": -2.0, "PBEsol": -1.95, "RPBE": -2.04}, "easiest_top_over_the_lowest_state_in_the_perfect_crystal_eV": {"r²SCAN": 0.84, "PBEsol": 0.82, "RPBE": 0.79}, "easiest_direction_less_the_perfect_crystal_eV": {"r²SCAN": 1.71, "PBEsol": 1.74, "RPBE": 1.84}, "agreement": "The methods agree on the sign. In r²SCAN, PBEsol and RPBE the activation energy is higher along the interface. They span 0.13 eV, or 7% of the largest.", "with_the_segregation_energy_counted": {"about": "That difference plus the segregation energy is the change in the activation energy of the flux of O, while it's dilute and in equilibrium with the perfect crystal. A strongly bound one soon fills its sites, and then gains less.", "easiest_direction_less_the_perfect_crystal_eV": {"r²SCAN": -0.29, "PBEsol": -0.22, "RPBE": -0.19}, "agreement": "The methods agree on the sign. In r²SCAN, PBEsol and RPBE that flux has a lower activation energy along the interface. They span 0.10 eV, or 34% of the largest."}, "log10_rates": {"about": "The common logarithm of (kT/h) exp(−E/kT), per second, with that activation energy as E. The prefactor is assumed, and entropies and correlation are left out, so it may be off by a few powers of ten.", "at_100_C": {"easiest direction": {"r²SCAN": -25.6, "PBEsol": -24.5, "RPBE": -25.3, "spread": 1.1}, "perfect crystal": {"r²SCAN": -2.4, "PBEsol": -1.2, "RPBE": -0.5, "spread": 1.9}}, "at_400_C": {"easiest direction": {"r²SCAN": -8.2, "PBEsol": -7.6, "RPBE": -8.0, "spread": 0.6}, "perfect crystal": {"r²SCAN": 4.7, "PBEsol": 5.4, "RPBE": 5.7, "spread": 1.0}}}}, "structures": {"of": "O as an interstitial, at the interface, relaxed in r²SCAN", "cell_A": [[10.8172, 0.0, 0.0], [-5.4086, 9.368, 0.0], [0.0, 0.0, 21.232]], "interface_at_z_A": 10.62, "symbols": "Ru Ru Ru Ru Ru Ru Ru Ru Ru Ru Ru Ru Ru Ru Ru Ru Ti Ti Ti Ti Ti Ti Ti Ti Ti Ti Ti Ti Ti N N N N N N N N N N N N N Ru Ru Ru Ru Ru Ru Ru Ru Ru Ru Ru Ru Ru Ru Ru Ru Ru Ru Ru Ru Ru Ru Ru Ru Ru Ru Ru Ru Ru Ru Ru Ru Ru Ru Ru Ru Ru Ru Ru Ru Ru Ru Ru Ru Ru Ru Ru Ru Ru Ru Ru Ru Ru Ru Ru Ru Ru Ru Ru Ru Ru Ru Ru Ru Ru Ru Ru Ru Ru Ru Ru Ru Ru Ru Ru Ru Ru Ru Ru Ru N N N N N N N N N N N N N Ti Ti Ti Ti Ti Ti Ti Ti Ti Ti Ti Ti Ti N N N N N N N N N N N N N Ti Ti Ti Ti Ti Ti Ti Ti Ti Ti Ti Ti Ti N N N N N N N N N N N N N O", "lowest_form_A": [[-4.25, 8.99, 20.37], [-0.08, 2.08, 20.37], [-1.44, 4.42, 20.41], [-2.9, 6.71, 20.42], [-1.46, 8.97, 20.31], [2.67, 1.92, 20.37], [1.29, 4.35, 20.31], [-0.12, 6.71, 20.39], [1.29, 9.0, 20.39], [5.38, 1.93, 20.41], [3.97, 4.24, 20.42], [2.57, 6.64, 20.39], [3.92, 9.04, 20.31], [8.09, 2.05, 20.42], [6.66, 4.33, 20.43], [5.22, 6.63, 20.41], [7.05, 2.64, 17.57], [9.14, 0.45, 17.53], [-0.86, 3.33, 17.61], [5.87, 7.68, 17.61], [1.25, 1.21, 17.66], [2.05, 4.12, 17.53], [-2.89, 5.52, 17.57], [-2.04, 8.42, 17.53], [4.15, 1.97, 17.61], [5.0, 4.84, 17.57], [-0.01, 6.27, 17.53], [0.85, 9.13, 17.53], [2.9, 6.96, 17.53], [8.69, 2.13, 18.5], [5.36, 9.35, 18.65], [0.83, 2.95, 18.65], [-3.27, 7.19, 18.5], [2.96, 0.7, 18.65], [3.74, 3.67, 18.5], [-1.24, 5.04, 18.5], [-0.4, 7.94, 18.65], [5.81, 1.44, 18.5], [6.66, 4.33, 18.43], [1.65, 5.78, 18.65], [2.5, 8.64, 18.65], [4.58, 6.51, 18.5], [-0.11, 0.44, 1.2], [-1.44, 2.78, 1.24], [-2.82, 5.11, 1.25], [-4.18, 7.46, 1.24], [2.59, 0.42, 1.21], [1.25, 2.77, 1.21], [-0.09, 5.11, 1.22], [-1.47, 7.46, 1.21], [5.29, 0.42, 1.22], [3.94, 2.75, 1.24], [2.59, 5.11, 1.21], [1.24, 7.45, 1.21], [8.01, 0.43, 1.21], [6.66, 2.78, 1.25], [5.3, 5.11, 1.25], [3.94, 7.47, 1.22], [3.94, 9.02, 3.33], [8.0, 1.99, 3.34], [6.65, 4.34, 3.36], [5.29, 6.67, 3.35], [-4.18, 9.02, 3.35], [-0.12, 1.99, 3.35], [-1.47, 4.34, 3.35], [-2.83, 6.67, 3.35], [-1.47, 9.01, 3.34], [2.59, 1.98, 3.36], [1.24, 4.33, 3.34], [-0.12, 6.68, 3.34], [1.24, 9.02, 3.33], [5.3, 1.98, 3.36], [3.94, 4.33, 3.34], [2.58, 6.68, 3.34], [7.99, 0.43, 5.5], [6.63, 2.78, 5.48], [5.29, 5.13, 5.48], [3.93, 7.46, 5.49], [-0.12, 0.42, 5.49], [-1.48, 2.77, 5.49], [-2.83, 5.11, 5.5], [-4.18, 7.46, 5.5], [2.58, 0.44, 5.5], [1.22, 2.77, 5.47], [-0.13, 5.11, 5.51], [-1.48, 7.45, 5.5], [5.28, 0.43, 5.51], [3.92, 2.78, 5.49], [2.57, 5.12, 5.5], [1.22, 7.45, 5.5], [3.92, 9.02, 7.62], [7.96, 2.0, 7.61], [6.62, 4.35, 7.66], [5.28, 6.68, 7.65], [-4.18, 9.01, 7.61], [-0.13, 1.98, 7.6], [-1.5, 4.32, 7.64], [-2.83, 6.65, 7.63], [-1.49, 9.01, 7.6], [2.57, 2.01, 7.61], [1.22, 4.32, 7.6], [-0.12, 6.68, 7.64], [1.21, 9.01, 7.62], [5.28, 2.01, 7.62], [3.93, 4.37, 7.59], [2.58, 6.7, 7.63], [7.96, 0.38, 9.67], [6.59, 2.74, 9.74], [5.34, 5.2, 9.78], [3.94, 7.49, 9.73], [-0.09, 0.38, 9.66], [-1.53, 2.66, 9.67], [-2.79, 5.04, 9.79], [-4.09, 7.46, 9.7], [2.59, 0.48, 9.65], [1.15, 2.76, 9.66], [-0.18, 5.09, 9.69], [-1.45, 7.48, 9.68], [5.28, 0.48, 9.66], [3.88, 2.76, 9.69], [2.41, 5.21, 9.67], [1.2, 7.46, 9.74], [-3.33, 7.23, 11.58], [-1.23, 5.12, 11.48], [-0.39, 8.01, 11.45], [0.9, 2.91, 11.64], [1.62, 5.86, 11.5], [2.53, 8.62, 11.47], [2.76, 0.54, 11.62], [3.8, 4.43, 10.71], [4.63, 6.6, 11.51], [10.77, 0.03, 11.64], [6.16, 1.34, 11.33], [6.7, 4.32, 11.37], [8.82, 2.21, 11.6], [6.22, 6.03, 12.5], [8.43, 3.91, 12.51], [-1.66, 6.83, 12.54], [-0.4, 1.71, 12.52], [0.45, 4.62, 12.53], [1.22, 7.52, 12.58], [-3.83, 8.85, 12.58], [2.42, 2.32, 12.61], [3.29, 5.38, 12.53], [4.13, 8.19, 12.57], [4.58, 0.45, 12.35], [5.61, 3.14, 12.54], [7.57, 0.96, 12.56], [-2.89, 5.54, 13.82], [-0.82, 3.39, 13.86], [0.01, 6.27, 13.82], [1.26, 1.21, 13.9], [2.12, 4.09, 13.8], [2.92, 6.98, 13.83], [-2.07, 8.43, 13.87], [4.18, 1.89, 13.96], [5.0, 4.78, 13.76], [5.83, 7.66, 13.89], [0.83, 9.17, 13.81], [7.1, 2.66, 13.82], [9.19, 0.49, 13.88], [6.67, 4.32, 15.02], [8.74, 2.18, 15.05], [-1.21, 5.08, 15.04], [5.42, 9.38, 15.09], [0.85, 2.91, 15.08], [1.69, 5.78, 15.02], [-3.32, 7.19, 15.06], [2.94, 0.7, 15.1], [3.77, 3.6, 15.02], [4.59, 6.48, 15.03], [-0.39, 7.94, 15.03], [5.82, 1.4, 15.05], [2.52, 8.62, 15.05], [8.34, 3.85, 16.22], [-0.39, 1.69, 16.3], [0.42, 4.58, 16.26], [-3.74, 8.9, 16.3], [2.5, 2.4, 16.29], [3.33, 5.28, 16.23], [-1.65, 6.74, 16.24], [4.59, 0.24, 16.27], [5.42, 3.13, 16.22], [6.25, 6.01, 16.23], [1.26, 7.46, 16.26], [7.5, 0.96, 16.24], [4.16, 8.17, 16.26], [4.09, 2.39, 11.67]], "top_of_the_easiest_route_A": [[-4.25, 8.99, 20.37], [-0.08, 2.08, 20.37], [-1.44, 4.42, 20.41], [-2.9, 6.71, 20.42], [-1.46, 8.97, 20.31], [2.67, 1.92, 20.37], [1.29, 4.35, 20.31], [-0.12, 6.71, 20.39], [1.29, 9.0, 20.39], [5.38, 1.93, 20.41], [3.97, 4.24, 20.42], [2.57, 6.64, 20.39], [3.92, 9.04, 20.31], [8.09, 2.05, 20.42], [6.66, 4.33, 20.43], [5.22, 6.63, 20.41], [7.05, 2.64, 17.57], [9.14, 0.45, 17.53], [-0.86, 3.33, 17.61], [5.87, 7.68, 17.61], [1.25, 1.21, 17.66], [2.05, 4.12, 17.53], [-2.89, 5.52, 17.57], [-2.04, 8.42, 17.53], [4.15, 1.97, 17.61], [5.0, 4.84, 17.57], [-0.01, 6.27, 17.53], [0.85, 9.13, 17.53], [2.9, 6.96, 17.53], [8.69, 2.13, 18.5], [5.36, 9.35, 18.65], [0.83, 2.95, 18.65], [-3.27, 7.19, 18.5], [2.96, 0.7, 18.65], [3.74, 3.67, 18.5], [-1.24, 5.04, 18.5], [-0.4, 7.94, 18.65], [5.81, 1.44, 18.5], [6.66, 4.33, 18.43], [1.65, 5.78, 18.65], [2.5, 8.64, 18.65], [4.58, 6.51, 18.5], [-0.11, 0.44, 1.2], [-1.44, 2.78, 1.23], [-2.82, 5.11, 1.24], [-4.18, 7.46, 1.23], [2.59, 0.42, 1.21], [1.26, 2.77, 1.2], [-0.09, 5.11, 1.22], [-1.47, 7.46, 1.21], [5.29, 0.41, 1.22], [3.95, 2.75, 1.24], [2.6, 5.1, 1.2], [1.25, 7.45, 1.2], [8.01, 0.43, 1.21], [6.66, 2.77, 1.24], [5.3, 5.1, 1.24], [3.94, 7.47, 1.21], [3.94, 9.01, 3.33], [8.0, 1.99, 3.34], [6.65, 4.33, 3.35], [5.29, 6.66, 3.34], [-4.18, 9.01, 3.35], [-0.11, 1.99, 3.34], [-1.46, 4.34, 3.35], [-2.82, 6.67, 3.34], [-1.47, 9.0, 3.33], [2.59, 1.98, 3.35], [1.25, 4.33, 3.33], [-0.12, 6.67, 3.33], [1.24, 9.01, 3.33], [5.3, 1.98, 3.35], [3.94, 4.32, 3.34], [2.59, 6.66, 3.33], [8.0, 0.42, 5.48], [6.64, 2.77, 5.49], [5.3, 5.11, 5.48], [3.94, 7.44, 5.49], [-0.12, 0.42, 5.48], [-1.47, 2.76, 5.48], [-2.82, 5.1, 5.49], [-4.17, 7.45, 5.46], [2.59, 0.43, 5.49], [1.22, 2.77, 5.48], [-0.12, 5.11, 5.5], [-1.47, 7.45, 5.5], [5.29, 0.42, 5.5], [3.94, 2.77, 5.48], [2.58, 5.11, 5.49], [1.24, 7.43, 5.48], [3.94, 9.0, 7.58], [7.98, 2.0, 7.61], [6.63, 4.33, 7.65], [5.29, 6.66, 7.62], [-4.2, 9.0, 7.58], [-0.14, 1.98, 7.59], [-1.48, 4.32, 7.62], [-2.83, 6.65, 7.62], [-1.5, 9.0, 7.61], [2.56, 2.01, 7.57], [1.22, 4.33, 7.6], [-0.12, 6.67, 7.64], [1.32, 8.93, 7.58], [5.3, 2.05, 7.63], [3.95, 4.33, 7.62], [2.58, 6.66, 7.62], [8.03, 0.35, 9.66], [6.59, 2.83, 9.77], [5.28, 5.18, 9.77], [3.97, 7.42, 9.68], [-0.15, 0.36, 9.65], [-1.54, 2.66, 9.68], [-2.81, 5.04, 9.72], [-4.09, 7.46, 9.67], [2.41, 0.55, 9.58], [1.15, 2.78, 9.65], [-0.2, 5.09, 9.69], [-1.47, 7.39, 9.68], [4.59, 0.38, 10.46], [3.83, 2.88, 9.7], [2.5, 5.14, 9.66], [1.25, 7.36, 9.76], [-3.31, 7.27, 11.56], [-1.22, 5.1, 11.5], [-0.38, 7.94, 11.46], [0.87, 2.91, 11.63], [1.67, 5.81, 11.48], [2.46, 8.66, 11.48], [2.95, 0.66, 11.63], [3.74, 3.56, 11.61], [4.54, 6.49, 11.47], [10.79, 0.02, 11.63], [5.91, 1.47, 11.55], [6.66, 4.34, 11.36], [8.78, 2.19, 11.59], [6.22, 6.05, 12.48], [8.37, 3.91, 12.49], [-1.65, 6.77, 12.55], [-0.39, 1.72, 12.51], [0.44, 4.6, 12.54], [1.26, 7.46, 12.59], [-3.78, 8.9, 12.54], [2.5, 2.38, 12.55], [3.31, 5.27, 12.53], [4.12, 8.17, 12.53], [4.6, 0.24, 12.82], [5.45, 3.13, 12.49], [7.53, 0.99, 12.53], [-2.91, 5.54, 13.81], [-0.83, 3.38, 13.85], [0.01, 6.26, 13.83], [1.26, 1.21, 13.9], [2.08, 4.1, 13.86], [2.93, 6.98, 13.83], [-2.07, 8.41, 13.91], [4.17, 1.94, 13.9], [5.01, 4.82, 13.81], [5.83, 7.68, 13.84], [0.86, 9.14, 13.89], [7.08, 2.67, 13.83], [9.16, 0.49, 13.86], [6.67, 4.35, 15.0], [8.75, 2.17, 15.05], [-1.22, 5.06, 15.04], [5.41, 9.37, 15.07], [0.83, 2.9, 15.07], [1.68, 5.79, 15.04], [-3.3, 7.22, 15.04], [2.9, 0.74, 15.12], [3.76, 3.61, 15.04], [4.57, 6.51, 15.03], [-0.38, 7.9, 15.09], [5.84, 1.45, 15.08], [2.48, 8.65, 15.05], [8.33, 3.85, 16.21], [-0.4, 1.69, 16.29], [0.42, 4.57, 16.26], [-3.75, 8.91, 16.3], [2.49, 2.41, 16.3], [3.33, 5.29, 16.24], [-1.66, 6.73, 16.25], [4.58, 0.25, 16.28], [5.42, 3.14, 16.22], [6.24, 6.02, 16.21], [1.26, 7.45, 16.27], [7.51, 0.97, 16.25], [4.17, 8.17, 16.26], [5.74, 0.58, 8.9]]}, "notes_on_the_results": {"doubts": ["For O as an interstitial, at the interface: its lowest form also has N of the clean cell over 0.7 Å from any site, as when the guest pushes an atom aside or takes its place, or the other material flexes. Its routes don't pass that form, so its barriers assume equilibrium between the forms, and leaving it may take more."]}, "run_times": ["search for forms and paths on the learned potential PET-MAD, 14 runs (96 to 188 atoms): 2 to 4,397 s each on 8 vCPUs (AMD EPYC, Intel Xeon).", "search for forms and paths on the learned potential PET-MAD (188 atoms): 6,597 s on 16 vCPUs (Intel Xeon).", "r²SCAN relaxations of forms, paths and saddles in the DFT code, 32 runs (187 to 188 atoms): 37 to 3,892 s each on 16 vCPUs (AMD EPYC, Intel Xeon).", "r²SCAN single point, with a search for lower electronic states, in the DFT code, 15 runs (97 to 188 atoms): 39 to 64 s each on one H100.", "PBEsol stresses of the perfect crystal, for its lattice, in the DFT code (2 atoms): 13 s on 16 vCPUs (AMD EPYC).", "PBEsol single point, with a search for lower electronic states, in the DFT code, 6 runs (187 to 188 atoms): 33 to 56 s each on one H100.", "RPBE stresses of the perfect crystal, for its lattice, in the DFT code (2 atoms): 13 s on 16 vCPUs (AMD EPYC).", "RPBE single point, with a search for lower electronic states, in the DFT code, 6 runs (187 to 188 atoms): 32 to 44 s each on one H100.", "r²SCAN relaxations of forms, paths and saddles in the DFT code, 4 runs (96 to 97 atoms): 68 to 627 s each on 8 vCPUs (AMD EPYC).", "r²SCAN single point, with a search for lower electronic states, in the DFT code, 2 runs (96 atoms): 357 s each on 16 vCPUs (AMD EPYC).", "PBEsol single point, with a search for lower electronic states, in the DFT code, 4 runs (96 to 97 atoms): 311 to 386 s each on 8 vCPUs (AMD EPYC).", "RPBE single point, with a search for lower electronic states, in the DFT code, 4 runs (96 to 97 atoms): 366 to 413 s each on 8 vCPUs (AMD EPYC).", "r²SCAN single point, with a search for lower electronic states, in the DFT code, 2 runs (97 atoms): 35 to 36 s each on one H200."]}